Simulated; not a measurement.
{"material": "R-3 Zn₂SiO₄(11-20) on P4₂/mnm GeO₂(100)", "family": "junctions of semiconductors and insulators", "design": {"substrate": "GeO2", "film": "Zn2SiO4", "fit": 1}, "method": "One abrupt interface between two stoichiometric slabs in vacuum, at 0 K, with the film strained to the substrate. Indices are on the axes of each space group's standard setting. Each crystal was relaxed beforehand in r²SCAN+rVV10 in VASP. The learned potential PET-MAD ranked its faces and endings, and with D3 chose the arrangement, and but for magnetic metals and some other magnets set the film's thinning and inner displacements and each slab's far face, which DFT holds as they are. r²SCAN+rVV10 in our DFT code (PAW, 480 eV, dipole correction) relaxed up to 6 Å on each side of the interface, and the same atoms of each slab alone, for up to three pairs of endings. The values are those of the pair with the highest work of separation less the cost of its two cuts, which is the potential's less what the bare slabs gain in DFT. Band edges are those of the unstrained bulk crystals in HSE06, plus any spin–orbit shift from r²SCAN in VASP, lined up by the atoms' potentials in each slab's middle, and followed to the interface along any field there.", "check_against_measurements": {"summary": "The valence offsets were compared with published measurements on 103 pairs, whatever face was measured, and the conduction offsets on 40, many of them derived from measured gaps. They were 0.91 and 0.93 eV off (root mean square). Half of the valence offsets were within 0.38 eV, but 19 missed by over 1 eV, and the worst by 3.9 eV. Sorted afterwards, those with a face that is said to be made neutral by a partly filled plane, or with a warning of a field, did no better than predicting no change, and those with a gap of over 6 eV were about 1.2 eV off. The work and the dipole are unchecked. About a fifth of the library was added after this comparison: most of its magnets, ordered alloys and semimetals, every crystal of over 24 atoms, and those with Pr, Nd or a noble gas.", "properties": {"valence offset": {"bar": "missed, with a mean error in a change of 0.92 eV, against a bar of 0.35 and 1.76 for predicting no change", "least_change_taken_as_resolved": "0.95 eV"}, "conduction offset": {"bar": "missed, with a mean error in a change of 0.70 eV, against a bar of 0.35 and 1.42 for predicting no change", "least_change_taken_as_resolved": "0.95 eV"}}}, "warnings": ["Only those faces of Zn₂SiO₄ that have small cells were tried, so it may have one of lower energy.", "Nothing tests how far the two crystals would react in time, or whether this interface could be grown. Other faces, endings or oxygen contents can give very different values."], "caution": "Some of these results are doubtful; see the notes after them.", "substrate": {"formula": "GeO2", "space_group": "P4_2/mnm", "lattice_lengths_A": [4.4, 4.4, 2.875], "face": "(100)", "cells_in_the_ending": 1, "outer_planes_before_relaxing": "O, Ge at 0.9 Å, O at 1.7 Å, O at 2.2 Å", "on_the_relaxed_bare_face": "each element's outermost atom lies at a depth of 0.0 Å for O and 1.0 Å for Ge", "hse06_gap_eV": 3.75, "r2scan_rvv10_gap_without_spin_orbit_coupling_eV": 2.51, "spin_orbit_coupling_included": true, "bare_ionisation_energy_eV": 9.57, "bare_electron_affinity_eV": 5.82}, "film": {"formula": "Zn2SiO4", "space_group": "R-3", "lattice_lengths_A": [13.916, 13.916, 9.281], "face": "(11-20)", "cells_in_the_ending": 1, "outer_planes_before_relaxing": "O, O₂ at 0.4 Å, Zn₂Si at 1.2 Å, Zn₂Si at 1.6 Å", "on_the_relaxed_bare_face": "each element's outermost atom lies at a depth of 0.0 Å for O, 0.2 Å for Zn and 1.1 Å for Si", "note": "The lattice lengths are the unstrained crystal's, and the bare levels the strained film's.", "hse06_gap_eV": 4.85, "r2scan_rvv10_gap_without_spin_orbit_coupling_eV": 3.43, "spin_orbit_coupling_included": true, "bare_ionisation_energy_eV": 8.91, "bare_electron_affinity_eV": 4.06}, "fit": "1 cell of Zn₂SiO₄(11-20) on 6 of GeO₂(100), with [1-10-1] along [001], in 75.9 Å² and 270 atoms; the film is strained by +3.7% and −1.9% in the plane and −1.2% along its normal", "values": {"valence_offset_eV": 0.64, "conduction_offset_eV": 1.75, "work_of_separation_J_per_m2": 1.04, "shortest_distance_across_A": 1.81, "interface_dipole_eV": -0.02, "alignment": "staggered (type II), with the lower conduction edge in GeO₂ and the higher valence edge in Zn₂SiO₄"}, "standard_errors": {}, "definitions": {"valence_offset_eV": "The film's valence edge less the substrate's.", "conduction_offset_eV": "The film's conduction edge less the substrate's.", "work_of_separation_J_per_m2": "The energy to part the interface into two relaxed slabs, with the film still strained.", "shortest_distance_across_A": "The shortest distance between an atom of the substrate and one of the film.", "interface_dipole_eV": "How far joining raises the film's levels against the substrate's, from where a common vacuum level puts them."}, "search": ["the learned potential PET-MAD, with D3's dispersion, relaxed 32 placings, and has a work of separation of 0.98 J/m² for this one", "GeO₂ ends, before relaxing and in one cell of its face, in O, Ge at 0.9 Å, O at 1.7 Å, O at 2.2 Å", "Zn₂SiO₄ ends, before relaxing and in one cell of its face, in O, O₂ at 0.4 Å, Zn₂Si at 1.2 Å, Zn₂Si at 1.6 Å"], "other_endings": [], "bonding": "shortest distance across 1.81 Å (O–Ge, the film's atom first); contacts within 1.17 times their covalent radii and 0.7 Å of both atoms' shortest: O–Ge 2.6 per nm² at 1.81–1.90 Å, Zn–O 4.0 per nm² at 2.08–2.18 Å", "structure": {"cell_A": [[-8.626, 0.0, 0.0], [-2.875, -8.799, 0.0], [0.0, 0.0, 51.84]], "symbols": "O Ge O O Ge O O Ge O O Ge O O Ge O O Ge O O Ge O O Ge O O Ge O O Ge O O Ge O O Ge O O Ge O O Ge O O Ge O O Ge O O Ge O O Ge O O Ge O O Ge O O Ge O O Ge O O Ge O O Ge O O Ge O O Ge O O Ge O O Ge O O Ge O O Ge O O Ge O O Ge O O Ge O O Ge O O Ge O O Ge O O Ge O O Ge O O Ge O O Ge O O Ge O O Ge O O Ge O O Ge O O Ge O O Ge O O Ge O O Ge O O O O Zn Zn Si Zn Si Zn O O O O O O O O O Zn Zn Si Si Zn Zn O O O O O O O O O Zn Si Zn Si Zn Zn O O O O O O Zn Zn Si Zn Si Zn O O O O O O O O O Zn Zn Si Si Zn Zn O O O O O O O O O Zn Si Zn Si Zn Zn O O O O O O Zn Zn Si Zn Si Zn O O O O O O O O O Zn Zn Si Si Zn Zn O O O O O O O O O Zn Si Zn Si Zn Zn O O O", "substrate_atoms": 144, "positions_from_the_learned_potential_A": [[-8.63, -2.8, 6.75], [-7.19, -2.27, 7.73], [-8.63, -1.2, 8.5], [-7.19, -3.48, 9.11], [-8.63, -4.4, 9.93], [-7.19, -0.85, 10.77], [-8.63, -3.05, 11.28], [-7.19, -2.2, 12.13], [-8.63, -1.34, 12.98], [-7.19, -3.54, 13.47], [-8.63, -4.4, 14.33], [-7.19, -0.86, 15.18], [-8.63, -3.06, 15.67], [-7.19, -2.2, 16.53], [-8.63, -1.34, 17.38], [-7.19, -3.54, 17.87], [-8.63, -4.4, 18.73], [-7.19, -0.85, 19.55], [-8.64, -3.06, 20.08], [-7.21, -2.16, 20.88], [-8.6, -1.26, 21.72], [-7.21, -3.39, 22.31], [-8.66, -4.41, 23.08], [-7.07, -0.79, 23.97], [-5.75, -2.8, 6.75], [-4.31, -2.27, 7.73], [-5.75, -1.2, 8.5], [-4.31, -3.48, 9.11], [-5.75, -4.4, 9.93], [-4.31, -0.85, 10.77], [-5.75, -3.05, 11.28], [-4.31, -2.2, 12.13], [-5.75, -1.34, 12.98], [-4.31, -3.54, 13.47], [-5.75, -4.4, 14.33], [-4.31, -0.86, 15.18], [-5.75, -3.06, 15.67], [-4.31, -2.2, 16.53], [-5.75, -1.34, 17.38], [-4.31, -3.54, 17.87], [-5.75, -4.4, 18.73], [-4.3, -0.85, 19.56], [-5.75, -3.08, 20.08], [-4.29, -2.19, 20.88], [-5.73, -1.32, 21.63], [-4.33, -3.45, 22.38], [-5.84, -4.4, 23.07], [-4.38, -0.89, 23.87], [-8.63, -7.2, 6.75], [-7.19, -6.67, 7.73], [-8.63, -5.6, 8.5], [-7.19, -7.88, 9.11], [-8.63, -8.8, 9.93], [-7.19, -5.25, 10.77], [-8.63, -7.45, 11.28], [-7.19, -6.6, 12.13], [-8.63, -5.74, 12.98], [-7.19, -7.94, 13.47], [-5.75, 0.0, 14.33], [-7.19, -5.26, 15.18], [-8.63, -7.46, 15.67], [-7.19, -6.6, 16.53], [-8.63, -5.74, 17.38], [-7.19, -7.94, 17.87], [-5.75, 0.0, 18.73], [-7.19, -5.26, 19.61], [-8.62, -7.45, 20.09], [-7.2, -6.62, 20.95], [-8.65, -5.68, 21.8], [-7.2, -7.82, 22.38], [-5.73, -0.14, 23.0], [-7.25, -4.92, 24.11], [-2.88, -2.8, 6.75], [-1.44, -2.27, 7.73], [-2.88, -1.2, 8.5], [-1.44, -3.48, 9.11], [-2.88, -4.4, 9.93], [-1.44, -0.85, 10.77], [-2.88, -3.05, 11.28], [-1.44, -2.2, 12.13], [-2.88, -1.34, 12.98], [-1.44, -3.54, 13.47], [-2.88, -4.4, 14.33], [-1.44, -0.86, 15.18], [-2.88, -3.06, 15.67], [-1.44, -2.2, 16.53], [-2.88, -1.34, 17.38], [-1.44, -3.54, 17.87], [-2.88, -4.4, 18.73], [-1.44, -0.84, 19.57], [-2.86, -3.06, 20.1], [-1.41, -2.12, 20.94], [-2.87, -1.3, 21.75], [-1.45, -3.44, 22.32], [-2.91, -4.41, 23.11], [-1.25, -0.97, 23.99], [-5.75, -7.2, 6.75], [-4.31, -6.67, 7.73], [-5.75, -5.6, 8.5], [-4.31, -7.88, 9.11], [-5.75, -8.8, 9.93], [-4.31, -5.25, 10.77], [-5.75, -7.45, 11.28], [-4.31, -6.6, 12.13], [-5.75, -5.74, 12.98], [-4.31, -7.94, 13.47], [-2.88, 0.0, 14.33], [-4.31, -5.26, 15.18], [-5.75, -7.46, 15.67], [-4.31, -6.6, 16.53], [-5.75, -5.74, 17.38], [-4.31, -7.94, 17.87], [-2.88, 0.0, 18.73], [-4.31, -5.26, 19.62], [-5.76, -7.46, 20.11], [-4.33, -6.65, 20.98], [-5.75, -5.71, 21.82], [-4.34, -7.88, 22.4], [-2.83, -0.1, 23.24], [-4.48, -4.81, 24.31], [-2.88, -7.2, 6.75], [-10.06, -6.67, 7.73], [-2.88, -5.6, 8.5], [-10.06, -7.88, 9.11], [-2.88, -8.8, 9.93], [-10.06, -5.25, 10.77], [-2.88, -7.45, 11.28], [-10.06, -6.6, 12.13], [-2.88, -5.74, 12.98], [-10.06, -7.94, 13.47], [0.0, 0.0, 14.33], [-10.06, -5.26, 15.18], [-2.88, -7.46, 15.67], [-10.06, -6.6, 16.53], [-2.88, -5.74, 17.38], [-10.06, -7.94, 17.87], [0.0, 0.0, 18.73], [-10.07, -5.26, 19.61], [-2.89, -7.45, 20.12], [-10.07, -6.61, 20.93], [-2.9, -5.73, 21.87], [-10.01, -7.84, 22.3], [-11.42, -8.74, 23.3], [-10.13, -4.8, 24.22], [-7.86, -0.99, 45.09], [-7.35, -8.77, 44.95], [-6.48, -6.25, 44.84], [-6.04, -0.8, 44.83], [-6.1, -4.89, 43.7], [-7.02, -7.52, 44.02], [-10.08, -6.5, 43.15], [-8.2, -0.6, 43.55], [-9.13, -3.33, 42.86], [-2.8, -7.8, 43.35], [-0.82, -1.48, 42.94], [-8.28, -7.0, 43.03], [-1.88, -4.65, 42.95], [-5.92, -8.02, 42.87], [-6.77, -0.91, 42.82], [-4.46, -5.16, 42.77], [-3.71, -2.63, 42.88], [-7.33, -3.98, 42.6], [-4.34, -7.08, 42.41], [-2.75, -1.08, 42.47], [-3.34, -4.08, 42.33], [-7.21, -4.08, 40.96], [-8.03, -7.11, 41.09], [-6.26, -1.17, 41.03], [-3.14, -4.11, 40.7], [-6.9, -5.61, 40.49], [-6.13, -3.02, 40.4], [-3.87, -7.1, 40.52], [-4.76, -0.08, 40.45], [-8.74, -3.57, 40.54], [-2.31, -1.04, 40.49], [-9.88, -6.66, 40.39], [-7.9, -0.39, 40.19], [-10.15, -4.78, 39.88], [-11.11, -7.64, 39.85], [-0.63, -1.74, 39.89], [-3.5, -0.54, 39.5], [-4.48, -3.47, 39.47], [-5.37, -6.43, 39.48], [-4.0, -1.8, 38.6], [-5.97, -8.06, 38.57], [-4.9, -4.97, 38.3], [-2.68, -7.52, 38.23], [-1.61, -4.43, 37.96], [-0.7, -1.89, 37.93], [-2.21, -6.06, 37.05], [-0.23, -0.22, 37.06], [-1.21, -3.15, 37.03], [-4.16, -1.91, 36.66], [-5.12, -4.89, 36.69], [-6.1, -7.78, 36.62], [-5.45, -3.34, 36.29], [-6.36, -5.87, 36.24], [-2.46, -2.66, 36.09], [-4.69, -0.12, 36.07], [-8.61, -3.61, 36.04], [-3.74, -5.45, 36.01], [-7.28, -0.64, 35.98], [-9.35, -6.87, 35.99], [-4.47, -8.48, 35.8], [-7.07, -2.53, 35.56], [-8.13, -5.42, 35.5], [-9.01, -8.39, 35.48], [-4.33, -8.5, 34.17], [-2.33, -2.68, 34.15], [-3.38, -5.57, 34.1], [-8.86, -8.42, 33.85], [-1.11, -1.23, 33.66], [-3.18, -7.46, 33.68], [-6.72, -2.65, 33.65], [-1.85, -4.48, 33.62], [-5.76, -7.97, 33.59], [-8.0, -5.43, 33.56], [-4.1, -2.22, 33.41], [-5.01, -4.75, 33.37], [-4.36, -0.31, 33.04], [-5.34, -3.2, 32.97], [-6.29, -6.18, 33.0], [-9.25, -4.94, 32.63], [-10.23, -7.87, 32.59], [-8.25, -2.03, 32.6], [-9.75, -6.2, 31.72], [-8.84, -3.66, 31.69], [-7.78, -0.57, 31.43], [-5.56, -3.13, 31.35], [-4.49, -0.03, 31.09], [-6.45, -6.29, 31.06], [-5.09, -1.66, 30.18], [-5.98, -4.62, 30.19], [-6.96, -7.55, 30.15], [-9.88, -6.37, 29.76], [-7.96, -0.51, 29.8], [-8.88, -3.41, 29.73], [-2.56, -7.77, 29.41], [-0.56, -1.53, 29.44], [-8.16, -7.07, 29.17], [-1.74, -4.56, 29.28], [-5.69, -8.03, 29.26], [-6.58, -1.05, 29.1], [-4.34, -5.1, 29.27], [-3.56, -2.53, 29.19], [-7.29, -4.05, 28.82], [-4.2, -6.98, 28.66], [-2.34, -1.06, 28.8], [-3.21, -4.07, 28.73], [-7.19, -4.06, 27.17], [-7.95, -7.09, 27.21], [-6.34, -1.12, 27.13], [-3.07, -4.18, 27.12], [-6.74, -5.6, 26.75], [-6.04, -3.01, 26.66], [-3.74, -6.81, 26.81], [-4.69, -0.16, 26.73], [-8.63, -3.51, 26.56], [-2.05, -0.5, 27.01], [-9.75, -6.69, 26.57], [-8.0, -0.33, 26.56], [-10.06, -4.79, 26.28], [-11.08, -7.57, 26.12], [-0.78, -1.64, 25.95], [-3.3, -0.54, 25.96], [-4.33, -3.35, 25.92], [-5.2, -6.34, 25.66], [-3.05, -2.08, 25.46], [-5.84, -8.03, 24.92], [-2.8, -7.41, 24.54]], "relaxed_positions_A": [[-8.63, -2.8, 6.75], [-7.19, -2.27, 7.73], [-8.63, -1.2, 8.5], [-7.19, -3.48, 9.11], [-8.63, -4.4, 9.93], [-7.19, -0.85, 10.77], [-8.63, -3.05, 11.28], [-7.19, -2.2, 12.13], [-8.63, -1.34, 12.98], [-7.19, -3.54, 13.47], [-8.63, -4.4, 14.33], [-7.19, -0.86, 15.18], [-8.63, -3.06, 15.67], [-7.19, -2.2, 16.53], [-8.63, -1.34, 17.38], [-7.19, -3.54, 17.87], [-8.63, -4.4, 18.73], [-7.19, -0.86, 19.54], [-8.64, -3.06, 20.07], [-7.22, -2.17, 20.89], [-8.6, -1.26, 21.7], [-7.21, -3.4, 22.32], [-8.66, -4.42, 23.09], [-7.07, -0.81, 23.95], [-5.75, -2.8, 6.75], [-4.31, -2.27, 7.73], [-5.75, -1.2, 8.5], [-4.31, -3.48, 9.11], [-5.75, -4.4, 9.93], [-4.31, -0.85, 10.77], [-5.75, -3.05, 11.28], [-4.31, -2.2, 12.13], [-5.75, -1.34, 12.98], [-4.31, -3.54, 13.47], [-5.75, -4.4, 14.33], [-4.31, -0.86, 15.18], [-5.75, -3.06, 15.67], [-4.31, -2.2, 16.53], [-5.75, -1.34, 17.38], [-4.31, -3.54, 17.87], [-5.75, -4.4, 18.73], [-4.3, -0.86, 19.55], [-5.75, -3.08, 20.08], [-4.29, -2.2, 20.89], [-5.74, -1.32, 21.62], [-4.33, -3.45, 22.37], [-5.84, -4.41, 23.07], [-4.4, -0.91, 23.85], [-8.63, -7.2, 6.75], [-7.19, -6.67, 7.73], [-8.63, -5.6, 8.5], [-7.19, -7.88, 9.11], [-8.63, -8.8, 9.93], [-7.19, -5.25, 10.77], [-8.63, -7.45, 11.28], [-7.19, -6.6, 12.13], [-8.63, -5.74, 12.98], [-7.19, -7.94, 13.47], [-5.75, 0.0, 14.33], [-7.19, -5.26, 15.18], [-8.63, -7.46, 15.67], [-7.19, -6.6, 16.53], [-8.63, -5.74, 17.38], [-7.19, -7.94, 17.87], [-5.75, 0.0, 18.73], [-7.19, -5.27, 19.6], [-8.62, -7.45, 20.08], [-7.2, -6.62, 20.96], [-8.66, -5.69, 21.79], [-7.2, -7.81, 22.37], [-5.74, -0.14, 23.0], [-7.25, -4.93, 24.09], [-2.88, -2.8, 6.75], [-1.44, -2.27, 7.73], [-2.88, -1.2, 8.5], [-1.44, -3.48, 9.11], [-2.88, -4.4, 9.93], [-1.44, -0.85, 10.77], [-2.88, -3.05, 11.28], [-1.44, -2.2, 12.13], [-2.88, -1.34, 12.98], [-1.44, -3.54, 13.47], [-2.88, -4.4, 14.33], [-1.44, -0.86, 15.18], [-2.88, -3.06, 15.67], [-1.44, -2.2, 16.53], [-2.88, -1.34, 17.38], [-1.44, -3.54, 17.87], [-2.88, -4.4, 18.73], [-1.44, -0.85, 19.56], [-2.86, -3.06, 20.08], [-1.41, -2.13, 20.95], [-2.87, -1.31, 21.75], [-1.46, -3.45, 22.31], [-2.91, -4.42, 23.11], [-1.26, -0.98, 23.97], [-5.75, -7.2, 6.75], [-4.31, -6.67, 7.73], [-5.75, -5.6, 8.5], [-4.31, -7.88, 9.11], [-5.75, -8.8, 9.93], [-4.31, -5.25, 10.77], [-5.75, -7.45, 11.28], [-4.31, -6.6, 12.13], [-5.75, -5.74, 12.98], [-4.31, -7.94, 13.47], [-2.88, 0.0, 14.33], [-4.31, -5.26, 15.18], [-5.75, -7.46, 15.67], [-4.31, -6.6, 16.53], [-5.75, -5.74, 17.38], [-4.31, -7.94, 17.87], [-2.88, 0.0, 18.73], [-4.31, -5.27, 19.61], [-5.76, -7.46, 20.1], [-4.33, -6.65, 20.98], [-5.75, -5.7, 21.82], [-4.36, -7.88, 22.4], [-2.83, -0.12, 23.25], [-4.47, -4.81, 24.29], [-2.88, -7.2, 6.75], [-10.06, -6.67, 7.73], [-2.88, -5.6, 8.5], [-10.06, -7.88, 9.11], [-2.88, -8.8, 9.93], [-10.06, -5.25, 10.77], [-2.88, -7.45, 11.28], [-10.06, -6.6, 12.13], [-2.88, -5.74, 12.98], [-10.06, -7.94, 13.47], [0.0, 0.0, 14.33], [-10.06, -5.26, 15.18], [-2.88, -7.46, 15.67], [-10.06, -6.6, 16.53], [-2.88, -5.74, 17.38], [-10.06, -7.94, 17.87], [0.0, 0.0, 18.73], [-10.08, -5.27, 19.6], [-2.89, -7.45, 20.11], [-10.07, -6.62, 20.93], [-2.9, -5.72, 21.86], [-10.02, -7.86, 22.28], [-11.42, -8.74, 23.3], [-10.13, -4.81, 24.22], [-7.84, -0.99, 45.08], [-7.34, -8.77, 44.95], [-6.47, -6.25, 44.83], [-6.03, -0.8, 44.83], [-6.09, -4.89, 43.7], [-7.0, -7.52, 44.01], [-10.06, -6.5, 43.14], [-8.19, -0.61, 43.55], [-9.12, -3.33, 42.85], [-2.79, -7.8, 43.34], [-0.81, -1.48, 42.94], [-8.26, -7.0, 43.03], [-1.87, -4.65, 42.95], [-5.91, -8.02, 42.87], [-6.76, -0.91, 42.82], [-4.45, -5.17, 42.77], [-3.7, -2.63, 42.88], [-7.32, -3.98, 42.6], [-4.33, -7.08, 42.4], [-2.74, -1.08, 42.46], [-3.33, -4.08, 42.33], [-7.2, -4.08, 40.96], [-8.02, -7.11, 41.08], [-6.25, -1.17, 41.03], [-3.12, -4.11, 40.7], [-6.89, -5.61, 40.49], [-6.12, -3.02, 40.4], [-3.86, -7.1, 40.52], [-4.74, -0.08, 40.45], [-8.72, -3.57, 40.54], [-2.3, -1.04, 40.49], [-9.87, -6.66, 40.39], [-7.89, -0.39, 40.19], [-10.13, -4.78, 39.88], [-11.1, -7.64, 39.85], [-0.61, -1.75, 39.89], [-3.49, -0.54, 39.5], [-4.46, -3.47, 39.46], [-5.36, -6.43, 39.48], [-3.99, -1.8, 38.59], [-5.96, -8.06, 38.56], [-4.89, -4.97, 38.3], [-2.67, -7.53, 38.22], [-1.6, -4.43, 37.96], [-0.69, -1.89, 37.93], [-2.2, -6.06, 37.05], [-0.22, -0.22, 37.06], [-1.19, -3.15, 37.03], [-4.15, -1.91, 36.65], [-5.11, -4.89, 36.68], [-6.09, -7.78, 36.62], [-5.44, -3.34, 36.29], [-6.35, -5.87, 36.24], [-2.45, -2.67, 36.09], [-4.68, -0.12, 36.06], [-8.6, -3.61, 36.03], [-3.73, -5.45, 36.01], [-7.27, -0.64, 35.98], [-9.34, -6.87, 35.99], [-4.46, -8.48, 35.8], [-7.06, -2.53, 35.55], [-8.12, -5.42, 35.5], [-9.0, -8.39, 35.48], [-4.31, -8.5, 34.17], [-2.32, -2.68, 34.15], [-3.37, -5.57, 34.1], [-8.85, -8.42, 33.85], [-1.1, -1.23, 33.66], [-3.17, -7.46, 33.67], [-6.71, -2.65, 33.65], [-1.84, -4.48, 33.62], [-5.75, -7.97, 33.59], [-7.99, -5.43, 33.56], [-4.09, -2.22, 33.41], [-4.99, -4.75, 33.36], [-4.35, -0.31, 33.03], [-5.33, -3.2, 32.97], [-6.28, -6.18, 33.0], [-9.24, -4.94, 32.62], [-10.22, -7.87, 32.59], [-8.24, -2.03, 32.6], [-9.74, -6.2, 31.72], [-8.83, -3.66, 31.69], [-7.77, -0.57, 31.43], [-5.54, -3.13, 31.35], [-4.48, -0.03, 31.09], [-6.44, -6.29, 31.06], [-5.07, -1.66, 30.18], [-5.97, -4.62, 30.19], [-6.94, -7.55, 30.15], [-9.86, -6.38, 29.78], [-7.95, -0.52, 29.8], [-8.87, -3.42, 29.74], [-2.53, -7.78, 29.4], [-0.55, -1.54, 29.43], [-8.15, -7.07, 29.17], [-1.72, -4.57, 29.26], [-5.69, -8.02, 29.24], [-6.58, -1.07, 29.1], [-4.33, -5.1, 29.25], [-3.55, -2.53, 29.18], [-7.29, -4.06, 28.8], [-4.18, -6.98, 28.68], [-2.33, -1.06, 28.82], [-3.19, -4.07, 28.73], [-7.18, -4.07, 27.16], [-7.93, -7.11, 27.22], [-6.34, -1.12, 27.14], [-3.07, -4.19, 27.11], [-6.73, -5.6, 26.72], [-6.04, -3.02, 26.64], [-3.72, -6.83, 26.81], [-4.68, -0.17, 26.72], [-8.63, -3.52, 26.53], [-2.03, -0.53, 27.01], [-9.73, -6.71, 26.54], [-7.98, -0.34, 26.53], [-10.06, -4.82, 26.3], [-11.07, -7.58, 26.11], [-0.77, -1.67, 25.96], [-3.28, -0.56, 25.97], [-4.32, -3.34, 25.94], [-5.19, -6.34, 25.66], [-3.04, -2.09, 25.43], [-5.83, -8.04, 24.93], [-2.8, -7.42, 24.53]], "largest_force_eV_per_A": 0.232}, "notes_on_the_results": {"warnings": ["Alone, the slab of Zn₂SiO₄ has rearranged, moving an atom of Zn by 1.6 Å. Its bare levels are that slab's, and the work is measured against it."]}, "run_times": ["structure search with the learned potential PET-MAD and D3 (270 atoms): 1,121 s on 16 vCPUs (AMD EPYC).", "r²SCAN+rVV10 potentials and edges of a bulk crystal in our DFT code, 2 runs (6 to 42 atoms): 4 to 16 s each on 16 vCPUs (AMD EPYC, Intel Xeon).", "HSE06 band edges of a bulk crystal in our DFT code (6 atoms): 5 s on 16 vCPUs (AMD EPYC).", "HSE06 band edges of a bulk crystal in our DFT code (42 atoms): 19 s on 60 vCPUs (AMD EPYC).", "r²SCAN+rVV10 relaxation of a slab in our DFT code, 3 runs (126 to 270 atoms): 87 to 838 s each on 16 vCPUs (AMD EPYC).", "r²SCAN+rVV10 single point of a slab in our DFT code (270 atoms): 261 s on 60 vCPUs (Intel Xeon).", "r²SCAN+rVV10 single point of a slab in our DFT code, 2 runs (126 to 144 atoms): 91 to 124 s each on 16 vCPUs (AMD EPYC)."]}